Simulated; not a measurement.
{"film": "amorphous In–Zn oxide (In:Zn = 1:2)", "defect": "one added F", "series": "Added F atoms in amorphous In–Zn oxide (In:Zn = 1:2), from site to site", "method": "Plane-wave PAW DFT in our DFT code, at the one k-point (¼, ¼, ¼) and at the film's own fixed lattice. r²SCAN found the structures, with the middle of a smooth cutoff at 330 eV in the searches and then at 540 eV. HSE06, DD-PBE0 and HISS are single points at those structures, at 510 eV. DD-PBE0 has 1/ε∞ = 0.249 of exact exchange, by the film's calculated ε∞, and HISS is a double range-separated hybrid. An even number of electrons was relaxed without spin, and then tested for a lower magnetic state in r²SCAN, but not in the hybrids. \"HSE06, relaxed\" is no single point, but has each structure converged again in HSE06. At each charge DFT relaxed starting structures about the site. Where a first round of those gave a form of the wanted sort, with an even number of electrons, a learned potential proposed more. The lowest form of that sort was taken, which needn't be the lowest in the cell. Where hops were searched, it then settled, step by step, into any lower minimum that it reaches with its charge kept, either over less than 0.2 eV or, if that minimum is no hop away, by a way no higher than its lowest hop. The film wasn't annealed about it. Only the ion F⁻ was searched, between the film's atoms or in the place of an O that it pushes out. The first starts lay within about 3.5 Å of the chosen O, and were followed wherever they relaxed to. A hop moves the defect by over 1.5 Å, or changes which anions are bonded to each other. It keeps its charge all the way, and in r²SCAN has a barrier back of at least 0.15 eV. Ways on which the charge leaves for a band weren't aimed at, and don't count. A move of under 2.5 Å counts only if the ion both loses a metal and gains one. Changing places with an O was hardly searched. A hop may only cross the void that it's in, and leaving that can take several times as much, so the lowest doesn't show how mobile it is. A hop's barrier is r²SCAN's highest saddle over the start, with no zero-point energy or correction for images. Where it has several, those within 0.1 eV of that one were tested too, and some lower ones, as where its prefactor is large. Its rate adds the waiting time over any of them that lengthens the wait by a quarter or more in some method. An untested one may still be the slowest. A rate is along that one way, and counts no time in any minimum but the start. A hop's end may fall further. A single hop may be undone, so these aren't the activation energies of diffusion. Climbing-image nudged elastic bands (NEBs) ran towards the likeliest neighbouring minima. A saddle was sought at each hump, and any that converged was relaxed down both sides, until saddles, or NEBs with no hump, joined the two ends, or a few rounds had run. The lowest hops found are given, with each sort of end in turn. Rates are from harmonic transition-state theory with quantum modes and no thermal expansion, times Skodje and Truhlar's tunnelling factor for a parabolic barrier. A prefactor is one saddle's rate divided by exp(−barrier/kT), so it includes the zero-point energy, which the barrier leaves out. Every method's rate has r²SCAN's prefactor, in which any other mode within 15 cm⁻¹ of zero counts as 15. The modes are the whole cell's, at the lower cutoff. Structures and charges are r²SCAN's. A way that was still unjoined after a few rounds of NEBs was dropped, unless those put it under every joined hop, in which case more were run. In, Ga and Zn count as bonded to O, F or N within 2.65, 2.35 and 2.5 Å, and to Cl within 0.35 more. Two anions are bonded within 2.1 Å, or 2.3 with Cl. A metal's count of O leaves out an added O₂. Its bond to O is broken or made if it passes that length by 0.15 Å on both sides.", "film's_making": "The film is modelled by 7 cubic, periodic and stoichiometric cells of 156 atoms, with no surface and no hydrogen of their own. A learned potential cooled each from a melt, at 10 K/ps from 1,900 to 700 K, at no pressure. 1 more of this film's cells was dropped for beginning to crystallise. r²SCAN relaxed the cells to zero pressure, though a cube keeps a shear stress of about 1 GPa, and aged them: it put a vacancy (neutral, and +2) or a proton at each O, or a hydride beside each metal atom, relaxed, undid that and relaxed again, and kept any form that was over 0.04 eV lower with no O–O or metal–metal bond. A wider search can still find lower ones. A sputtered or ALD film isn't made so, and its structure may differ.", "known_errors": "At 14 sites of seven such defects in two compositions, r²SCAN's search was repeated with about twice the starts and paths. Two, of F and Cl in an O's place, found lower starts and hadn't ended. Of the others' 14 lowest barriers, eight stayed within 0.05 eV, and six fell, by 3 to 23%, so a lower hop is often missed. Converged again in cells four times as large, in r²SCAN at the lower cutoff, 13 barriers moved by 0.06 eV (root mean square; 4% of their mean), and one of them by about 20%. Another, which moves 26 atoms, didn't converge there. At the same structures, 94 r²SCAN barriers, none of them O₂'s, differed in VASP by 0.05 eV (root mean square; 4% of their mean), and the oxide ion's by 9%. Against the RPA at the same structures, 131 barriers of F, Cl, N₂ and the oxide ion differed by 8% in r²SCAN, 4% in HSE06, 5% in DD-PBE0 and 14% in HISS (root mean squares, over their mean of 1.3 eV). These defects' prefactors weren't tested, and nor was the harmonic approximation.", "lab_check": "We know of no measured barrier or rate that is surely this defect's, so these values are unchecked.", "cell": {"atoms": "In24 Zn48 O84", "side_Å": 12.61, "film's_density_g/cm³": 6.17}, "site": "cell 6, site 146, an O that was chosen at random, apart from its cell's others", "charges": [{"charge": "−1", "start": {"it_is": "a fluoride ion", "its_anions": [{"atom": "F", "its_metals_(and_how_many_O_each_has)": "Zn at 2.08 Å (3 O), Zn at 2.26 Å (4 O), Zn at 2.29 Å (5 O), Zn at 2.31 Å (4 O)", "Bader_charge_e": -0.8}]}, "search": "42 relaxations at neighbouring places, 52 NEBs and 54 saddles, some of which may be the same", "hops": [{"hop": "F moves to another place", "its_move_Å": 2.3, "its_metals": {"kept": "Zn", "lost": "Zn3", "gained": "In"}, "saddles_on_the_way": 1, "film's_change": {"furthest_move": "F by 2.30 Å", "move_over_0.5_Å": "1 F, 1 Zn and 2 O", "bonds_broken": "4 Zn–O", "bonds_made": "1 In–O"}, "saddle": {"its_unstable_mode_moves_most": "F", "its_anions": [{"atom": "F", "its_metals_(and_how_many_O_each_has)": "Zn at 2.01 Å (3 O), Zn at 2.20 Å (4 O)", "Bader_charge_e": -0.81}], "atoms_within_3.5_Å_of_the_moving_F_xyz": "F 0.00 0.00 0.00; Zn 1.12 1.52 0.69; Zn -0.97 -0.26 -1.95; O -2.06 1.10 -0.99; O 2.47 0.19 1.07; In -2.70 -0.33 0.55; O -2.06 -1.68 -0.95; Zn -0.92 2.59 -0.73; O 0.09 2.15 2.18; O 0.54 -0.89 -2.94; O 1.08 3.05 -0.58; Zn 3.16 -1.02 -0.41; O 2.13 -2.50 -0.87", "imaginary_wavenumber_cm⁻¹": 82}, "end": {"it_is": "a fluoride ion", "its_anions": [{"atom": "F", "its_metals_(and_how_many_O_each_has)": "Zn at 2.16 Å (3 O), In at 2.17 Å (5 O)", "Bader_charge_e": -0.81}]}, "end_over_the_start_eV": {"r²SCAN": 0.18, "HSE06": 0.22, "DD-PBE0": 0.22, "HISS": 0.15, "HSE06, relaxed": 0.21}, "barrier_eV": {"r²SCAN": 0.42, "HSE06": 0.44, "DD-PBE0": 0.44, "HISS": 0.39, "HSE06, relaxed": 0.44}, "barrier's_range_across_methods": {"eV": 0.06, "percent_of_their_mean": 13}, "zero-point_change_eV": 0.02, "rates": {"100 °C": {"prefactor_THz": 1.5, "log10_of_the_rate_per_second": {"r²SCAN": 6.4, "HSE06": 6.3, "DD-PBE0": 6.2, "HISS": 6.9, "HSE06, relaxed": 6.2}, "range_in_decades": 0.7}, "250 °C": {"prefactor_THz": 1.7, "log10_of_the_rate_per_second": {"r²SCAN": 8.1, "HSE06": 8.0, "DD-PBE0": 8.0, "HISS": 8.5, "HSE06, relaxed": 8.0}, "range_in_decades": 0.5}, "400 °C": {"prefactor_THz": 1.8, "log10_of_the_rate_per_second": {"r²SCAN": 9.1, "HSE06": 9.0, "DD-PBE0": 9.0, "HISS": 9.4, "HSE06, relaxed": 8.9}, "range_in_decades": 0.4}}}, {"hop": "F moves to another place", "its_move_Å": 2.61, "its_metals": {"kept": "Zn", "lost": "Zn3", "gained": "Zn"}, "saddles_on_the_way": 2, "at_the_highest": "a rearrangement on the way", "film's_change": {"furthest_move": "F by 2.61 Å", "move_over_0.5_Å": "1 F, 2 O and 2 Zn", "bonds_broken": "2 In–O and 2 Zn–O", "bonds_made": "3 Zn–O"}, "saddle": {"its_unstable_mode_moves_most": "Zn", "its_anions": [{"atom": "F", "its_metals_(and_how_many_O_each_has)": "Zn at 1.87 Å (2 O), Zn at 2.00 Å (4 O)", "Bader_charge_e": -0.78}], "moving_O's_metals": "Zn at 2.00 Å (4 O), Zn at 2.04 Å (4 O), In at 2.32 Å (6 O), In at 2.38 Å (6 O)", "atoms_within_3.5_Å_of_the_moving_O_xyz": "O 0.00 0.00 0.00; Zn -1.92 -0.46 0.36; Zn 0.46 -1.00 1.72; In -0.25 0.88 -2.13; In 0.88 2.20 0.28; Zn 0.33 -2.20 -1.42; O -1.33 -0.73 2.43; O 1.91 1.40 -1.62; O 0.25 -0.95 -2.84; O -2.61 1.27 0.93; O -0.57 2.79 -1.08; F 2.07 -2.21 -0.73; O -2.36 0.69 -2.02; O 0.16 2.36 2.27; O 2.04 -0.25 2.79", "imaginary_wavenumber_cm⁻¹": 85}, "end": {"it_is": "a fluoride ion", "its_anions": [{"atom": "F", "its_metals_(and_how_many_O_each_has)": "Zn at 1.93 Å (3 O), Zn at 1.96 Å (4 O)", "Bader_charge_e": -0.79}]}, "end_over_the_start_eV": {"r²SCAN": 0.33, "HSE06": 0.26, "DD-PBE0": 0.26, "HISS": 0.13, "HSE06, relaxed": 0.25}, "barrier_eV": {"r²SCAN": 0.57, "HSE06": 0.52, "DD-PBE0": 0.52, "HISS": 0.42, "HSE06, relaxed": 0.52}, "barrier's_range_across_methods": {"eV": 0.15, "percent_of_their_mean": 28}, "zero-point_change_eV": 0.05, "rates": {"100 °C": {"prefactor_THz": 3.4, "log10_of_the_rate_per_second": {"r²SCAN": 4.9, "HSE06": 5.5, "DD-PBE0": 5.5, "HISS": 6.9, "HSE06, relaxed": 5.5}, "range_in_decades": 2.0}, "250 °C": {"prefactor_THz": 4.6, "log10_of_the_rate_per_second": {"r²SCAN": 7.2, "HSE06": 7.6, "DD-PBE0": 7.6, "HISS": 8.6, "HSE06, relaxed": 7.6}, "range_in_decades": 1.4}, "400 °C": {"prefactor_THz": 5.2, "log10_of_the_rate_per_second": {"r²SCAN": 8.5, "HSE06": 8.8, "DD-PBE0": 8.8, "HISS": 9.6, "HSE06, relaxed": 8.8}, "range_in_decades": 1.1}}}], "barriers_of_the_other_hops_that_were_found,_in_r²SCAN_at_the_lower_cutoff_eV": [0.83, 1.13, 1.48, 1.49, 1.64, 1.8, 2.19, 2.51], "notes": ["It also shifts to and from a neighbouring place, over less than 0.2 eV and with too low a barrier back to count as a hop.", "r²SCAN's search also met a minimum 0.56 eV under the start, with the defect 7.5 Å away and 5 of the atoms moved by over 0.5 Å."]}], "note_on_the_runs": "A run of rough relaxations has up to four, with the time of all and the steps of the longest.", "run_times": ["rough r²SCAN relaxations of a search, in our DFT code, 12 runs (157 atoms): 192 to 1,441 s each on 4 vCPUs (AMD EPYC, AMD EPYC 9755, Intel Xeon).", "rough r²SCAN bands, with their saddles and descents, in our DFT code, 52 runs (157 atoms): 114 to 4,573 s each on 4 vCPUs (AMD EPYC, AMD EPYC 9755, Intel Xeon).", "r²SCAN saddle search and single point, in our DFT code, 2 runs (157 atoms): 178 to 272 s each on 8 vCPUs (AMD EPYC, AMD EPYC 9755).", "single points in HSE06, DD-PBE0, HISS, with the search for lower states, in our DFT code, 4 runs (157 atoms): 36 to 39 s each on one H100.", "HSE06 saddle search and single point, in our DFT code, 2 runs (157 atoms): 26 to 27 s each on one H100.", "r²SCAN relaxation and single point, in our DFT code, 2 runs (157 atoms): 138 to 251 s each on 8 vCPUs (AMD EPYC, AMD EPYC 9755).", "HSE06 relaxation and single point, in our DFT code, 2 runs (157 atoms): 21 to 22 s each on one H100.", "the whole cell's rough r²SCAN force constants, by finite differences, in our DFT code, 3 runs (157 atoms): 159 to 189 s each on one H100."]}